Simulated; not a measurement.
{"material": "amorphous Si₁₁Sb₈Se₈₁", "family": "chalcogenide glasses", "design": {"Ge": 0, "As": 0, "Sb": 8, "Si": 11, "Ga": 0, "chalcogens": {"Se": 100}}, "nominal_atomic_percent": {"Si": 11, "Sb": 8, "Se": 81.0}, "method": "One small cell of this glass. Two learned potentials were used, both NEPs fitted to r²SCAN-D3. The second is the first, fitted further with 1,739 structures of Sb with S, Se or Te. The second quenched this cell from the melt, at the density of its own larger glasses. The first's quench, which is also among the runs, only gave the glass's own record its density. r²SCAN-D3 in the DFT code relaxed the atoms without spin, with the volume held, and HSE06 was run on the result. A gap lies between a cell's highest filled and lowest empty levels at Γ. The gap without tail states leaves about four orbitals per hundred atoms out of each band. The formation energy is from the elements' crystals, with no correction. The quench is many orders of magnitude faster than any real melt's, and the glass has no hydrogen or pores, so a deposited film may be denser or lighter. This composition may crystallise or unmix when it is really melted. The potentials' structures are approximate, which can leave the gaps a little too narrow, and the second's haven't been compared with measurements. No glass with Sb and without Ge was compared with measurements.", "check_against_measurements": "None of these values has been checked against measurements.", "atoms_in_the_cell": {"Sb": 6, "Se": 64, "Si": 9}, "shows_crystalline_order": false, "formation_energy_ev_per_atom": -0.131, "r2scan_gap_ev": null, "r2scan_gap_without_tail_states_ev": 1.699, "hse06_gap_ev": null, "hse06_gap_without_tail_states_ev": 2.301, "relaxation": {"converged": true, "largest_force_left_ev_per_angstrom": 0.041}, "structure_from_the_learned_potential": {"cubic_cell_side_angstrom": 13.547, "positions_angstrom": {"Sb": [[6.533, 6.522, 9.661], [13.08, 9.78, 12.125], [4.551, 10.509, 10.17], [11.977, 0.477, 6.285], [13.507, 8.415, 2.522], [7.642, 9.545, 12.77]], "Se": [[12.105, 4.011, 3.057], [10.442, 0.16, 12.842], [3.408, 9.533, 2.613], [8.921, 3.531, 9.663], [10.414, 10.971, 1.691], [2.727, 5.97, 3.678], [10.578, 0.625, 8.49], [13.118, 4.872, 11.52], [4.587, 6.136, 5.091], [13.298, 11.933, 7.132], [3.421, 2.571, 10.43], [10.147, 12.61, 5.056], [6.528, 11.67, 4.63], [10.14, 6.811, 11.61], [1.245, 2.16, 0.054], [10.411, 10.534, 6.057], [2.958, 10.698, 5.905], [0.192, 11.952, 13.414], [10.558, 9.723, 9.233], [2.662, 13.132, 3.047], [1.726, 5.716, 11.741], [6.773, 4.044, 10.482], [12.503, 0.387, 2.48], [7.41, 1.073, 6.636], [11.343, 8.886, 1.067], [6.843, 3.357, 6.393], [0.565, 4.838, 8.354], [1.866, 9.174, 0.889], [1.865, 0.671, 4.991], [8.953, 9.127, 4.837], [8.113, 6.52, 7.575], [7.007, 9.509, 1.774], [6.564, 0.271, 10.641], [5.966, 13.016, 12.785], [3.697, 7.173, 7.038], [2.166, 5.827, 0.494], [13.251, 8.251, 7.26], [4.681, 2.967, 0.256], [11.847, 6.102, 13.081], [2.441, 9.083, 9.588], [7.232, 11.532, 7.839], [1.294, 2.814, 7.322], [6.547, 11.758, 2.244], [0.131, 0.567, 10.294], [10.612, 3.977, 6.499], [9.191, 2.056, 3.479], [1.062, 10.859, 10.228], [5.795, 0.309, 5.089], [2.575, 3.622, 3.337], [10.703, 2.422, 13.529], [10.479, 7.371, 4.545], [4.259, 5.613, 8.678], [13.442, 10.719, 3.713], [3.588, 12.992, 12.735], [11.933, 2.063, 9.711], [3.188, 13.341, 8.299], [8.913, 5.816, 3.681], [8.262, 6.99, 13.024], [0.048, 6.112, 6.439], [5.202, 8.899, 12.092], [5.985, 9.55, 8.177], [8.023, 12.089, 9.991], [12.006, 7.852, 9.267], [10.913, 10.95, 11.233]], "Si": [[8.572, 4.297, 7.527], [3.228, 1.716, 12.563], [1.866, 12.573, 6.588], [11.102, 2.145, 2.22], [2.141, 11.037, 3.809], [1.872, 1.482, 9.121], [10.157, 3.986, 4.251], [11.774, 12.567, 0.771], [2.648, 3.669, 1.028]]}}, "structure_relaxed_by_dft": {"cubic_cell_side_angstrom": 13.547, "positions_angstrom": {"Sb": [[6.582, 6.362, 9.182], [13.246, 10.623, 12.116], [4.73, 10.361, 10.525], [12.012, 0.156, 6.101], [13.526, 8.079, 1.969], [7.604, 8.953, 12.879]], "Se": [[11.978, 4.08, 2.849], [9.935, 0.23, 12.788], [3.385, 9.564, 2.438], [8.933, 3.706, 9.072], [10.731, 11.003, 1.991], [2.26, 5.171, 4.393], [10.76, 0.593, 8.339], [13.291, 4.597, 12.623], [3.843, 6.809, 5.095], [0.056, 11.92, 7.088], [3.632, 2.697, 10.57], [10.207, 11.976, 5.394], [5.396, 12.42, 2.897], [9.829, 5.955, 11.562], [1.814, 2.276, 0.425], [10.323, 10.59, 7.348], [3.182, 10.722, 5.847], [13.466, 12.806, 13.538], [10.486, 8.949, 10.64], [1.265, 12.726, 3.211], [1.672, 5.879, 12.255], [6.772, 3.899, 9.964], [11.173, 0.62, 2.675], [7.52, 0.619, 5.535], [11.324, 9.058, 0.821], [6.384, 2.458, 6.497], [0.879, 4.693, 8.886], [1.801, 9.475, 0.683], [2.328, 0.579, 4.811], [9.183, 8.664, 6.799], [7.2, 5.953, 6.654], [7.29, 9.065, 1.91], [6.745, 0.545, 10.179], [6.391, 13.302, 12.381], [3.278, 7.492, 7.218], [2.704, 5.995, 0.831], [13.055, 7.792, 7.857], [5.222, 3.069, 0.161], [11.494, 5.943, 13.323], [2.401, 9.358, 10.01], [6.438, 11.471, 7.419], [1.919, 3.09, 7.467], [7.511, 11.36, 2.261], [0.327, 1.047, 10.364], [10.097, 3.532, 5.823], [8.543, 3.485, 2.352], [1.341, 11.473, 10.296], [6.698, 0.738, 3.287], [3.81, 3.676, 3.434], [10.763, 2.457, 13.025], [10.786, 7.474, 5.473], [4.004, 6.033, 8.93], [0.043, 9.421, 4.172], [4.042, 13.09, 12.71], [12.226, 2.222, 9.131], [3.475, 13.473, 8.189], [9.425, 6.767, 3.672], [8.023, 6.348, 12.952], [12.63, 5.521, 7.557], [5.138, 8.485, 12.251], [6.196, 9.42, 8.585], [7.932, 12.529, 8.89], [12.586, 8.018, 10.177], [10.977, 11.261, 10.953]], "Si": [[8.119, 3.896, 6.935], [3.634, 1.786, 12.675], [2.118, 12.652, 6.518], [10.585, 2.627, 1.75], [1.978, 10.629, 3.9], [2.205, 1.586, 9.148], [9.935, 4.56, 3.799], [11.366, 12.857, 0.805], [3.324, 3.818, 1.201]]}}, "notes_on_the_results": {"why_null": "Values of r2scan_gap_ev and hse06_gap_ev that aren't known to be sound are left out."}, "run_times": ["the first learned potential's quench at 0.5 K/ps in LAMMPS, 4 melts to a run, 4 runs (400 atoms): 4,888 to 5,799 s each on 4 vCPUs (AMD EPYC).", "the second learned potential's quench at 0.5 K/ps in LAMMPS, 16 melts to a run: 6,863 s on 16 vCPUs (AMD EPYC).", "the second learned potential's quench of small cells in LAMMPS, 6 cells to a run: 97 s on 8 vCPUs (Intel Xeon).", "r²SCAN-D3 relaxation of the atoms in the DFT code, 6 cells to a run: 605 s on 16 vCPUs (Intel Xeon).", "HSE06 single point, 6 cells to a run: 871 s on 16 vCPUs (Intel Xeon).", "r²SCAN-D3 single point, 6 cells to a run: 219 s on 16 vCPUs (Intel Xeon)."]}